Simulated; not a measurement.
{"formula": "Cu2CdSnS4", "space_group": "Pmn2_1", "property": "lattice thermal conductivity", "of": {"temperature_K": 300}, "method": {"name": "the phonons' Boltzmann equation with three-phonon, four-phonon and isotope scattering, and wave-like tunnelling between branches, on forces from r²SCAN", "program": "The DFT code, phono3py 4.13 and FourPhonon 1.3, with our own scripts for the force constants", "known_error": "In our test of r²SCAN near 300 K on 44 crystals that are bonded in three dimensions, it lay typically 13% above single crystals' measured values and 50% above polycrystals', and one in ten was off by a factor of 2."}, "notes": ["The crystal is taken as perfectly ordered, and any mixing of its elements on one kind of site, as in a solid solution, would usually lower the conductivity, and greatly if their masses differ widely.", "The conductivity is a mean over directions, for the perfect lattice as it is at 0 K, whether or not that survives to this temperature.", "The force constants were fitted to the forces in 86 randomly displaced supercells, with Born charges found by perturbation theory with r²SCAN.", "The strongest bonds set the cubic forces' share, which says little of a loosely held atom.", "The carriers' medians are weighted by the heat that each mode carries, and that of the free path needn't be the product of the other two. These medians follow whichever modes still carry the heat, so more scattering can raise them.", "Branches are counted from the lowest at each wavevector.", "The phonons' mesh has 441 wavevectors, and a listed mode's share of the heat is that of all its equivalent wavevectors together. The modes nearest Γ also stand for the longer waves that the mesh misses, so their shares, and those of the lowest frequencies, depend on the mesh. The four-phonon rates are sampled at random, so the lifetime and share of a mode that is scattered mostly that way can be far off.", "Tunnelling between branches is in the conductivity, and is left out of the shares of the heat and of the medians.", "An element's sites are numbered in the order in which the structure lists them.", "Wavevectors q are in the reciprocal axes of the conventional cell.", "The values leave out spin–orbit coupling.", "The remaining notes are on the crystal's structure and ground state.", "r²SCAN puts Cu's and Ag's filled d levels too high, so such a compound's gap is typically 0.6 to 1.1 eV too narrow, and can close."], "structure": {"cell": {"a": 7.853, "b": 6.719, "c": 6.43}, "sites": [["Cu", "4b", 0.2504, 0.1677, 0], ["Cd", "2a", 0, 0.3335, 0.5015], ["Sn", "2a", 0, 0.6737, 0.9994], ["S", "2a", 0, 0.3235, 0.8981], ["S", "2a", 0, 0.6951, 0.3787], ["S", "4b", 0.257, 0.1477, 0.3573]], "relaxed_in": "r²SCAN", "starting_structure": "a guess, made by putting other elements into a known structure and scaling its cell"}, "values": {"conductivity_W_per_m_K": 5.6, "conductivity_by_axis_W_per_m_K": {"a": 6.1, "b": 4.8, "c": 5.8}, "isotopically_pure_conductivity_W_per_m_K": 5.6, "conductivity_in_100_nm_grains_W_per_m_K": 2.6, "conductivity_by_axis_within_one_100_nm_grain_W_per_m_K": {"a": 3.0, "b": 2.1, "c": 2.6}, "frequency_below_which_heat_is_carried_in_100_nm_grains_cm-1": {"50%": 43, "90%": 95}, "percent_of_heat_by_the_lowest_three_branches_in_100_nm_grains": 69, "lattice_thermal_diffusivity_mm2_per_s": 3.1, "isochoric_heat_capacity_MJ_per_m3_K": 1.8, "heat_carriers": {"median_free_path_nm": 140, "median_speed_km_per_s": 2.1, "median_lifetime_ps": 62, "percent_of_heat_capacity_that_carries_half_the_heat": 0.52}, "frequency_below_which_heat_is_carried_cm-1": {"50%": 34, "90%": 67}, "percent_of_heat_by_frequency_cm-1": {"0 to 30": 33, "30 to 40": 30, "40 to 50": 19, "50 to 60": 6, "60 to 70": 3, "70 to 80": 1, "80 to 90": 2, "90 to 100": 2, "over 100": 4}, "percent_of_heat_by_branch": {"1": 30, "2": 31, "3": 24, "4": 2, "5": 1, "6": 1, "7 to 48": 12}, "modes_that_carry_the_most_heat": [{"branch": 3, "at": "q = (0, 0, 1/9)", "equivalent_wavevectors": 2, "frequency_cm-1": 30, "speed_km_per_s": 5.1, "lifetime_ps": 110, "percent_of_heat": 4.6}, {"branch": 3, "at": "q = (0, 1/7, 0)", "equivalent_wavevectors": 2, "frequency_cm-1": 32, "speed_km_per_s": 4.4, "lifetime_ps": 84, "percent_of_heat": 3.6}, {"branch": 3, "at": "q = (1/7, 0, 1/9)", "equivalent_wavevectors": 4, "frequency_cm-1": 38, "speed_km_per_s": 4.3, "lifetime_ps": 63, "percent_of_heat": 3.6}, {"branch": 3, "at": "q = (1/7, 0, 0)", "equivalent_wavevectors": 2, "frequency_cm-1": 29, "speed_km_per_s": 4.6, "lifetime_ps": 94, "percent_of_heat": 3.6}, {"branch": 3, "at": "q = (1/7, 1/7, 0)", "equivalent_wavevectors": 4, "frequency_cm-1": 42, "speed_km_per_s": 4.1, "lifetime_ps": 40, "percent_of_heat": 2.3}, {"branch": 2, "at": "q = (1/7, 1/7, 1/9)", "equivalent_wavevectors": 8, "frequency_cm-1": 26, "speed_km_per_s": 2.4, "lifetime_ps": 70, "percent_of_heat": 2.3}, {"branch": 3, "at": "q = (0, 1/7, 1/9)", "equivalent_wavevectors": 4, "frequency_cm-1": 41, "speed_km_per_s": 4.3, "lifetime_ps": 35, "percent_of_heat": 2.2}, {"branch": 1, "at": "q = (1/7, 1/7, 1/9)", "equivalent_wavevectors": 8, "frequency_cm-1": 24, "speed_km_per_s": 2.1, "lifetime_ps": 84, "percent_of_heat": 2.1}], "heat_capacity_weighted_anharmonic_linewidth_percent_of_frequency": 2.1, "cubic_forces_at_classical_thermal_displacements_percent_of_harmonic": 23, "four_phonon_percent_of_heat_carrying_phonons_scattering": 22, "tunnelling_percent_of_conductivity": 2}, "ground_state": {"method": "r²SCAN", "program": "dft", "energy_above_hull_meV_per_atom": 9, "magnetic_order": "none"}, "notes_on_the_results": {"notes": ["The conductivity would be 31% higher without four-phonon scattering, and unchanged in the relaxation-time approximation.", "Our own correction for the longest sound waves, which phono3py's mesh samples poorly, gives 16% of the conductivity.", "The grains' walls are taken to scatter every phonon. The conductivity in grains includes 0.13 W/(m K) of tunnelling, which was calculated again with the walls' scattering added to the modes' widths. The values by axis within one grain include tunnelling.", "By the fitted force constants, the lowest optical mode at Γ is 44 cm⁻¹, moving the atoms mostly along a, with 53% of its kinetic energy on Cd, 30% on Sn and 16% on S (16% on S3); and the lowest mode of the waves that double the cell, at q = (0, 1/2, 0), is 37 cm⁻¹, moving the atoms mostly along a, with 32% of its kinetic energy on Cu, 29% on Cd, 23% on S (10% on S3) and 16% on Sn. Under 40 cm⁻¹ the fit can be off by tens of cm⁻¹, and can hide a weak instability. A mode can be low because its atoms are heavy, so these shares needn't show which atom is held most loosely.", "A separate calculation of its harmonic spectrum, by frozen waves, found no imaginary mode at its own wavevectors."]}, "run_times": {"this_property": ["Drawing of randomly displaced supercells: 2 s on 4 vCPUs (Intel Xeon).", "r²SCAN single point, 90 runs: from 14 s (48 atoms, 18 k-points) to 2.2 min (80 atoms, 36 k-points) on 16 vCPUs, summing to 58 min.", "r²SCAN DFPT permittivity and Born charges with their ground state (16 atoms, 120 k-points, further k-points of its own for the field's response): 2.6 min on 16 vCPUs (AMD EPYC).", "phono3py and FourPhonon, phonon Boltzmann transport with three-phonon scattering and randomly sampled four-phonon processes, after a fit of force constants to given forces (16 atoms, 441 three-phonon q-points): 3.7 min on 16 vCPUs (AMD EPYC).", "Together these used 17 vCPU-hours."]}}